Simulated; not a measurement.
{"material": "R3m GeTe(11-20) on Cm B₄C(010)", "family": "junctions of semiconductors and insulators", "design": {"substrate": "B4C", "film": "GeTe", "fit": 1}, "method": "One abrupt interface between two stoichiometric slabs in vacuum, at 0 K, with the film strained to the substrate. Indices are on the axes of each space group's standard setting. Each crystal was relaxed beforehand in r²SCAN+rVV10 in VASP. The learned potential PET-MAD ranked its faces and endings, and with D3 chose the arrangement, and but for magnetic metals and some other magnets set the film's thinning and inner displacements and each slab's far face, which DFT holds as they are. r²SCAN+rVV10 in our DFT code (PAW, 480 eV, dipole correction) relaxed up to 6 Å on each side of the interface, and the same atoms of each slab alone, for up to three pairs of endings. The values are those of the pair with the highest work of separation less the cost of its two cuts, which is the potential's less what the bare slabs gain in DFT. Band edges are those of the unstrained bulk crystals in HSE06, plus any spin–orbit shift, lined up by the atoms' potentials in each slab's middle, and followed to the interface along any field there. The spin–orbit shifts of GeTe are HSE06's own, on that build. They're how far the whole zone's edges move, against the mean potential, when the coupling is turned on.", "check_against_measurements": {"summary": "The valence offsets were compared with published measurements on 103 pairs, whatever face was measured, and the conduction offsets on 40, many of them derived from measured gaps. They were 0.91 and 0.93 eV off (root mean square). Half of the valence offsets were within 0.38 eV, but 19 missed by over 1 eV, and the worst by 3.9 eV. Sorted afterwards, those with a face that is said to be made neutral by a partly filled plane, or with a warning of a field, did no better than predicting no change, and those with a gap of over 6 eV were about 1.2 eV off. The work and the dipole are unchecked. About a fifth of the library was added after this comparison: most of its magnets, ordered alloys and semimetals, every crystal of over 24 atoms, and those with Pr, Nd or a noble gas.", "properties": {"valence offset": {"bar": "missed, with a mean error in a change of 0.92 eV, against a bar of 0.35 and 1.76 for predicting no change", "least_change_taken_as_resolved": "0.95 eV"}, "conduction offset": {"bar": "missed, with a mean error in a change of 0.70 eV, against a bar of 0.35 and 1.42 for predicting no change", "least_change_taken_as_resolved": "0.95 eV"}}}, "known_limit": "Our DFT code often warns that a k-mesh, which is shifted off Γ, lacks the crystal's symmetry. For 107 bulk crystals with that warning, the HSE06 gaps were within 0.1 eV of VASP's. Its effect on the slabs is untested.", "warnings": ["B₄C is a small ordered cell, which stands for a crystal whose mixed atoms are usually disordered. Its gap and band edges may differ from a random one's by a few tenths of an eV.", "Real boron carbide's gap is much narrower than any ordered cell's.", "Nothing tests how far the two crystals would react in time, or whether this interface could be grown. Other faces, endings or oxygen contents can give very different values."], "caution": "Some of these results are doubtful; see the notes after them.", "substrate": {"formula": "B4C", "space_group": "Cm", "lattice_lengths_A": [8.747, 5.592, 5.041], "face": "(010)", "cells_in_the_ending": 1, "outer_planes_before_relaxing": "B₂, B₂ at 0.5 Å, B₄C₃ at 1.4 Å, B₂ at 2.3 Å", "on_the_relaxed_bare_face": "each element's outermost atom lies at a depth of 0.0 Å for B and 1.3 Å for C", "hse06_gap_eV": 3.78, "r2scan_rvv10_gap_without_spin_orbit_coupling_eV": 3.19, "spin_orbit_coupling_included": false, "bare_ionisation_energy_eV": null, "bare_electron_affinity_eV": null}, "film": {"formula": "GeTe", "space_group": "R3m", "lattice_lengths_A": [4.177, 4.177, 10.751], "face": "(11-20)", "cells_in_the_ending": 1, "outer_planes_before_relaxing": "GeTe, GeTe at 2.1 Å", "on_the_relaxed_bare_face": "each element's outermost atom lies at a depth of 0.0 Å for Te and 0.3 Å for Ge", "note": "The lattice lengths are the unstrained crystal's, and the bare levels the strained film's.", "hse06_gap_eV": 0.6, "r2scan_rvv10_gap_without_spin_orbit_coupling_eV": 0.55, "spin_orbit_coupling_included": true, "bare_ionisation_energy_eV": 4.65, "bare_electron_affinity_eV": 4.05}, "fit": "3 cells of GeTe(11-20) on 2 of B₄C(010), with [1-102] along [101], in 77.3 Å² and 246 atoms; the film is strained by +4.1% and −4.5% in the plane and −0.6% along its normal", "values": {"valence_offset_eV": 1.68, "conduction_offset_eV": -1.5, "work_of_separation_J_per_m2": null, "shortest_distance_across_A": 2.02, "interface_dipole_eV": null, "alignment": "straddling (type I), with the lower conduction edge in GeTe and the higher valence edge in GeTe"}, "standard_errors": {}, "definitions": {"valence_offset_eV": "The film's valence edge less the substrate's.", "conduction_offset_eV": "The film's conduction edge less the substrate's.", "work_of_separation_J_per_m2": "The energy to part the interface into two relaxed slabs, with the film still strained.", "shortest_distance_across_A": "The shortest distance between an atom of the substrate and one of the film.", "interface_dipole_eV": "How far joining raises the film's levels against the substrate's, from where a common vacuum level puts them."}, "search": ["B₄C ends, before relaxing and in one cell of its face, in B₂, B₂ at 0.5 Å, B₄C₃ at 1.4 Å, B₂ at 2.3 Å", "GeTe ends, before relaxing and in one cell of its face, in GeTe, GeTe at 2.1 Å"], "other_endings": null, "bonding": "shortest distance across 2.02 Å (Ge–C, the film's atom first); contacts within 1.17 times their covalent radii and 0.7 Å of both atoms' shortest: Ge–C 2.6 per nm² at 2.02–2.24 Å, Ge–B 5.2 per nm² at 2.07–2.29 Å, Te–B 5.2 per nm² at 2.21–2.44 Å, Te–C 1.3 per nm² at 2.25 Å", "structure": {"cell_A": [[0.831, 7.666, 0.0], [-10.083, 0.0, 0.0], [0.0, 0.0, 53.76]], "symbols": "B B B B B B B B C C C B B B B B B B B B B B B C C C B B B B B B B B B B B B C C C B B B B B B B B B B B B C C C B B B B B B B B B B B B C C C B B B B B B B B B B B B C C C B B B B B B B B B B B B C C C B B B B B B B B B B B B C C C B B B B B B B B B B B B C C C B B B B B B B B B B B B C C C B B B B B B B B B B B B C C C B B B B B B B B B B B B C C C B B B B Ge Te Ge Te Ge Te Ge Te Ge Te Ge Te Ge Te Ge Te Ge Te Ge Te Ge Te Ge Te Ge Te Ge Te Ge Te Ge Te Ge Te Ge Te Ge Te Ge Te Ge Te Ge Te Ge Te Ge Te Ge Te Ge Te Ge Te Ge Te Ge Te Ge Te Ge Te Ge Te Ge Te", "substrate_atoms": 180, "positions_from_the_learned_potential_A": [[-2.04, 4.87, 7.28], [-0.63, 5.7, 7.28], [-0.63, 4.17, 7.81], [-2.03, 6.41, 7.82], [-2.15, 3.76, 8.59], [0.46, 5.27, 8.6], [-0.48, 6.82, 8.57], [-1.74, 1.48, 8.34], [-2.98, 5.3, 8.62], [-0.73, 0.56, 8.7], [-2.77, 2.39, 8.69], [-2.07, 6.59, 9.53], [-0.58, 4.01, 9.53], [0.04, 1.02, 9.95], [-3.51, 1.91, 9.95], [-0.56, 5.76, 10.02], [-2.08, 4.85, 10.04], [-3.52, 0.2, 10.5], [0.04, 2.72, 10.5], [-0.0, 0.01, 11.39], [-2.5, 1.41, 11.4], [-3.47, 2.93, 11.39], [-3.87, 5.32, 11.44], [-0.86, 1.5, 11.4], [-2.79, 4.38, 11.4], [0.1, 6.26, 11.39], [0.03, 2.73, 12.29], [-3.51, 0.19, 12.3], [-2.07, 4.85, 12.75], [-0.57, 5.76, 12.77], [-3.51, 1.92, 12.82], [0.04, 1.02, 12.83], [-0.58, 4.02, 13.28], [-2.08, 6.57, 13.29], [-2.11, 3.83, 14.19], [0.43, 5.25, 14.19], [-0.54, 6.77, 14.19], [-1.78, 1.49, 14.19], [-2.96, 5.34, 14.19], [-0.69, 0.56, 14.19], [-2.85, 2.44, 14.19], [-2.08, 6.57, 15.09], [-0.58, 4.02, 15.1], [0.04, 1.02, 15.55], [-3.51, 1.92, 15.56], [-0.57, 5.76, 15.61], [-2.07, 4.85, 15.63], [-3.51, 0.19, 16.08], [0.03, 2.73, 16.08], [0.83, 7.66, 16.98], [-2.51, 1.42, 16.98], [-3.47, 2.94, 16.98], [-3.89, 5.32, 16.98], [-0.86, 1.51, 16.98], [-2.8, 4.39, 16.98], [0.09, 6.27, 16.98], [0.03, 2.73, 17.89], [-3.51, 0.19, 17.89], [-2.07, 4.85, 18.34], [-0.57, 5.76, 18.36], [-3.51, 1.92, 18.41], [0.04, 1.02, 18.42], [-0.58, 4.02, 18.87], [-2.08, 6.57, 18.88], [-2.11, 3.84, 19.79], [0.43, 5.26, 19.8], [-0.54, 6.76, 19.78], [-1.78, 1.48, 19.69], [-2.97, 5.32, 19.79], [-0.69, 0.56, 19.74], [-2.85, 2.44, 19.76], [-2.08, 6.55, 20.66], [-0.6, 4.03, 20.7], [0.06, 1.04, 21.05], [-3.54, 1.91, 21.08], [-0.61, 5.75, 21.23], [-2.1, 4.86, 21.25], [-3.52, 0.17, 21.62], [0.03, 2.75, 21.67], [-9.21, 7.63, 22.4], [-2.5, 1.42, 22.41], [-3.5, 2.97, 22.45], [-3.98, 5.17, 23.18], [-0.86, 1.44, 22.43], [-2.81, 4.39, 22.6], [0.09, 6.27, 22.58], [-0.1, 2.58, 23.46], [-3.37, 0.3, 23.41], [-3.39, 1.97, 23.88], [-0.08, 0.86, 23.85], [-7.08, 4.87, 7.28], [-5.67, 5.7, 7.28], [-5.67, 4.17, 7.81], [-7.07, 6.41, 7.82], [-7.19, 3.76, 8.59], [-4.58, 5.27, 8.6], [-5.52, 6.82, 8.57], [-6.78, 1.48, 8.34], [-8.02, 5.3, 8.62], [-5.77, 0.56, 8.7], [-7.81, 2.39, 8.69], [-7.11, 6.59, 9.53], [-5.62, 4.01, 9.53], [-5.0, 1.02, 9.95], [-8.55, 1.91, 9.95], [-5.61, 5.76, 10.02], [-7.12, 4.85, 10.04], [-8.56, 0.2, 10.5], [-5.0, 2.72, 10.5], [-5.05, 0.01, 11.39], [-7.54, 1.41, 11.4], [-8.51, 2.93, 11.39], [-8.91, 5.32, 11.44], [-5.9, 1.5, 11.4], [-7.83, 4.38, 11.4], [-4.94, 6.26, 11.39], [-5.01, 2.73, 12.29], [-8.55, 0.19, 12.3], [-7.11, 4.85, 12.75], [-5.61, 5.76, 12.77], [-8.55, 1.92, 12.82], [-5.0, 1.02, 12.83], [-5.62, 4.02, 13.28], [-7.12, 6.57, 13.29], [-7.15, 3.83, 14.19], [-4.61, 5.25, 14.19], [-5.58, 6.77, 14.19], [-6.82, 1.49, 14.19], [-8.0, 5.34, 14.19], [-5.73, 0.56, 14.19], [-7.89, 2.44, 14.19], [-7.12, 6.57, 15.09], [-5.62, 4.02, 15.1], [-5.0, 1.02, 15.55], [-8.55, 1.92, 15.56], [-5.61, 5.76, 15.61], [-7.11, 4.85, 15.63], [-8.55, 0.19, 16.08], [-5.01, 2.73, 16.08], [-4.21, 7.66, 16.98], [-7.55, 1.42, 16.98], [-8.51, 2.94, 16.98], [-8.93, 5.32, 16.98], [-5.9, 1.51, 16.98], [-7.84, 4.39, 16.98], [-4.95, 6.27, 16.98], [-5.01, 2.73, 17.89], [-8.55, 0.19, 17.89], [-7.11, 4.85, 18.34], [-5.61, 5.76, 18.36], [-8.55, 1.92, 18.41], [-5.0, 1.02, 18.42], [-5.62, 4.02, 18.87], [-7.12, 6.57, 18.88], [-7.16, 3.85, 19.78], [-4.61, 5.24, 19.8], [-5.56, 6.75, 19.78], [-6.8, 1.49, 19.73], [-8.01, 5.33, 19.78], [-5.73, 0.54, 19.78], [-7.87, 2.45, 19.78], [-7.08, 6.56, 20.65], [-5.64, 4.02, 20.68], [-5.02, 0.96, 21.15], [-8.53, 1.97, 21.15], [-5.59, 5.73, 21.23], [-7.12, 4.86, 21.22], [-8.53, 0.22, 21.57], [-5.06, 2.71, 21.65], [-4.19, 7.58, 22.62], [-7.56, 1.43, 22.6], [-8.53, 2.96, 22.67], [-8.91, 5.33, 22.81], [-5.88, 1.46, 22.61], [-7.86, 4.43, 22.57], [-5.0, 6.19, 22.67], [-4.91, 2.63, 23.39], [-8.58, 0.19, 23.34], [-8.65, 1.81, 24.02], [-4.89, 1.04, 24.05], [-9.07, 4.92, 46.13], [-7.65, 2.07, 46.48], [-9.33, 1.05, 44.59], [-0.76, 3.4, 44.35], [-8.85, 5.05, 42.17], [-7.65, 2.11, 42.29], [-9.2, 1.21, 40.19], [-0.73, 3.44, 40.19], [-8.78, 5.04, 38.11], [-7.59, 2.16, 38.11], [-9.2, 1.21, 36.03], [-0.73, 3.44, 36.03], [-8.78, 5.04, 33.96], [-7.59, 2.16, 33.96], [-9.2, 1.21, 31.88], [-0.73, 3.44, 31.88], [-8.84, 4.99, 29.63], [-7.62, 2.14, 29.8], [-9.29, 1.26, 27.79], [-0.68, 3.52, 27.69], [-6.59, 6.24, 23.91], [-7.61, 2.33, 25.9], [-2.62, 2.37, 46.13], [-0.37, 7.19, 46.48], [-2.05, 6.16, 44.59], [-4.4, 0.84, 44.35], [-2.41, 2.5, 42.17], [-0.37, 7.23, 42.29], [-1.92, 6.32, 40.19], [-4.37, 0.88, 40.19], [-2.34, 2.49, 38.11], [-0.32, 7.27, 38.11], [-1.92, 6.32, 36.03], [-4.37, 0.88, 36.03], [-2.34, 2.49, 33.96], [-0.32, 7.27, 33.96], [-1.92, 6.32, 31.88], [-4.37, 0.88, 31.88], [-2.25, 2.54, 29.68], [-0.33, 7.27, 29.86], [-2.06, 6.25, 27.89], [-4.45, 0.84, 27.77], [-1.92, 3.44, 24.21], [-0.87, 6.91, 24.53], [-5.43, 7.48, 46.13], [-4.01, 4.63, 46.48], [-5.69, 3.61, 44.59], [-7.21, 5.95, 44.35], [-5.22, 7.61, 42.17], [-4.01, 4.67, 42.29], [-5.56, 3.76, 40.19], [-7.18, 6.0, 40.19], [-5.14, 7.6, 38.11], [-3.96, 4.72, 38.11], [-5.56, 3.76, 36.03], [-7.18, 6.0, 36.03], [-5.14, 7.6, 33.96], [-3.96, 4.72, 33.96], [-5.56, 3.76, 31.88], [-7.18, 6.0, 31.88], [-5.34, 7.45, 29.72], [-3.81, 4.86, 29.73], [-5.45, 3.96, 27.61], [-7.19, 6.04, 27.73], [-5.95, 0.21, 25.65], [-3.76, 5.01, 25.55]], "relaxed_positions_A": [[-2.04, 4.87, 7.28], [-0.63, 5.7, 7.28], [-0.63, 4.17, 7.81], [-2.03, 6.41, 7.82], [-2.15, 3.76, 8.59], [0.46, 5.27, 8.6], [-0.48, 6.82, 8.57], [-1.74, 1.48, 8.34], [-2.98, 5.3, 8.62], [-0.73, 0.56, 8.7], [-2.77, 2.39, 8.69], [-2.07, 6.59, 9.53], [-0.58, 4.01, 9.53], [0.04, 1.02, 9.95], [-3.51, 1.91, 9.95], [-0.56, 5.76, 10.02], [-2.08, 4.85, 10.04], [-3.52, 0.2, 10.5], [0.04, 2.72, 10.5], [-0.0, 0.01, 11.39], [-2.5, 1.41, 11.4], [-3.47, 2.93, 11.39], [-3.87, 5.32, 11.44], [-0.86, 1.5, 11.4], [-2.79, 4.38, 11.4], [0.1, 6.26, 11.39], [0.03, 2.73, 12.29], [-3.51, 0.19, 12.3], [-2.07, 4.85, 12.75], [-0.57, 5.76, 12.77], [-3.51, 1.92, 12.82], [0.04, 1.02, 12.83], [-0.58, 4.02, 13.28], [-2.08, 6.57, 13.29], [-2.11, 3.83, 14.19], [0.43, 5.25, 14.19], [-0.54, 6.77, 14.19], [-1.78, 1.49, 14.19], [-2.96, 5.34, 14.19], [-0.69, 0.56, 14.19], [-2.85, 2.44, 14.19], [-2.08, 6.57, 15.09], [-0.58, 4.02, 15.1], [0.04, 1.02, 15.55], [-3.51, 1.92, 15.56], [-0.57, 5.76, 15.61], [-2.07, 4.85, 15.63], [-3.51, 0.19, 16.08], [0.03, 2.73, 16.08], [0.83, 7.66, 16.98], [-2.51, 1.42, 16.98], [-3.47, 2.94, 16.98], [-3.89, 5.32, 16.98], [-0.86, 1.51, 16.98], [-2.8, 4.39, 16.98], [0.09, 6.27, 16.98], [0.03, 2.73, 17.89], [-3.51, 0.19, 17.89], [-2.07, 4.85, 18.34], [-0.57, 5.76, 18.36], [-3.51, 1.92, 18.41], [0.04, 1.02, 18.42], [-0.58, 4.02, 18.87], [-2.08, 6.57, 18.88], [-2.11, 3.84, 19.78], [0.43, 5.25, 19.8], [-0.55, 6.76, 19.79], [-1.79, 1.49, 19.73], [-2.97, 5.34, 19.79], [-0.71, 0.55, 19.74], [-2.85, 2.44, 19.76], [-2.08, 6.56, 20.67], [-0.6, 4.02, 20.7], [0.06, 1.0, 21.06], [-3.53, 1.94, 21.1], [-0.61, 5.74, 21.24], [-2.1, 4.85, 21.25], [-3.5, 0.19, 21.63], [0.01, 2.71, 21.66], [-9.23, 7.58, 22.42], [-2.49, 1.44, 22.44], [-3.47, 2.98, 22.49], [-3.94, 5.24, 23.0], [-0.86, 1.43, 22.42], [-2.81, 4.41, 22.59], [0.06, 6.23, 22.61], [-0.14, 2.58, 23.46], [-3.36, 0.32, 23.43], [-3.32, 2.01, 23.93], [-0.11, 0.88, 23.86], [-7.08, 4.87, 7.28], [-5.67, 5.7, 7.28], [-5.67, 4.17, 7.81], [-7.07, 6.41, 7.82], [-7.19, 3.76, 8.59], [-4.58, 5.27, 8.6], [-5.52, 6.82, 8.57], [-6.78, 1.48, 8.34], [-8.02, 5.3, 8.62], [-5.77, 0.56, 8.7], [-7.81, 2.39, 8.69], [-7.11, 6.59, 9.53], [-5.62, 4.01, 9.53], [-5.0, 1.02, 9.95], [-8.55, 1.91, 9.95], [-5.61, 5.76, 10.02], [-7.12, 4.85, 10.04], [-8.56, 0.2, 10.5], [-5.0, 2.72, 10.5], [-5.05, 0.01, 11.39], [-7.54, 1.41, 11.4], [-8.51, 2.93, 11.39], [-8.91, 5.32, 11.44], [-5.9, 1.5, 11.4], [-7.83, 4.38, 11.4], [-4.94, 6.26, 11.39], [-5.01, 2.73, 12.29], [-8.55, 0.19, 12.3], [-7.11, 4.85, 12.75], [-5.61, 5.76, 12.77], [-8.55, 1.92, 12.82], [-5.0, 1.02, 12.83], [-5.62, 4.02, 13.28], [-7.12, 6.57, 13.29], [-7.15, 3.83, 14.19], [-4.61, 5.25, 14.19], [-5.58, 6.77, 14.19], [-6.82, 1.49, 14.19], [-8.0, 5.34, 14.19], [-5.73, 0.56, 14.19], [-7.89, 2.44, 14.19], [-7.12, 6.57, 15.09], [-5.62, 4.02, 15.1], [-5.0, 1.02, 15.55], [-8.55, 1.92, 15.56], [-5.61, 5.76, 15.61], [-7.11, 4.85, 15.63], [-8.55, 0.19, 16.08], [-5.01, 2.73, 16.08], [-4.21, 7.66, 16.98], [-7.55, 1.42, 16.98], [-8.51, 2.94, 16.98], [-8.93, 5.32, 16.98], [-5.9, 1.51, 16.98], [-7.84, 4.39, 16.98], [-4.95, 6.27, 16.98], [-5.01, 2.73, 17.89], [-8.55, 0.19, 17.89], [-7.11, 4.85, 18.34], [-5.61, 5.76, 18.36], [-8.55, 1.92, 18.41], [-5.0, 1.02, 18.42], [-5.62, 4.02, 18.87], [-7.12, 6.57, 18.88], [-7.15, 3.85, 19.79], [-4.61, 5.25, 19.79], [-5.57, 6.76, 19.79], [-6.82, 1.49, 19.77], [-8.0, 5.34, 19.78], [-5.74, 0.55, 19.79], [-7.88, 2.45, 19.79], [-7.1, 6.55, 20.67], [-5.63, 4.03, 20.7], [-5.01, 1.0, 21.15], [-8.54, 1.94, 21.16], [-5.59, 5.76, 21.23], [-7.12, 4.84, 21.25], [-8.54, 0.19, 21.59], [-5.03, 2.73, 21.66], [-4.16, 7.64, 22.62], [-7.56, 1.42, 22.62], [-8.56, 2.95, 22.65], [-8.92, 5.28, 22.82], [-5.87, 1.49, 22.62], [-7.89, 4.38, 22.55], [-4.98, 6.27, 22.65], [-4.91, 2.66, 23.45], [-8.61, 0.16, 23.38], [-8.7, 1.8, 24.0], [-4.83, 1.05, 24.08], [-9.38, 4.56, 46.11], [-7.96, 1.71, 46.46], [-9.64, 0.69, 44.56], [-1.07, 3.03, 44.33], [-9.16, 4.69, 42.15], [-7.96, 1.75, 42.27], [-9.51, 0.85, 40.16], [-1.05, 3.08, 40.16], [-9.09, 4.68, 38.09], [-7.91, 1.8, 38.09], [-9.51, 0.85, 36.01], [-1.05, 3.08, 36.01], [-9.09, 4.68, 33.94], [-7.91, 1.8, 33.94], [-9.51, 0.85, 31.86], [-1.05, 3.08, 31.86], [-9.14, 4.63, 29.64], [-7.89, 1.78, 29.79], [-9.58, 0.84, 27.81], [-1.09, 3.01, 27.67], [-6.44, 6.32, 24.04], [-7.86, 2.12, 26.03], [-2.93, 2.0, 46.11], [-0.68, 6.82, 46.46], [-2.36, 5.8, 44.56], [-4.71, 0.48, 44.33], [-2.72, 2.14, 42.15], [-0.68, 6.86, 42.27], [-2.23, 5.96, 40.16], [-4.68, 0.52, 40.16], [-2.65, 2.13, 38.09], [-0.63, 6.91, 38.09], [-2.23, 5.96, 36.01], [-4.68, 0.52, 36.01], [-2.65, 2.13, 33.94], [-0.63, 6.91, 33.94], [-2.23, 5.96, 31.86], [-4.68, 0.52, 31.86], [-2.58, 2.11, 29.74], [-0.74, 6.82, 29.67], [-2.38, 5.73, 27.75], [-4.66, 0.45, 27.79], [-1.8, 3.65, 24.44], [-0.89, 6.86, 24.56], [-5.74, 7.12, 46.11], [-4.32, 4.27, 46.46], [-6.0, 3.25, 44.56], [-7.52, 5.59, 44.33], [-5.53, 7.25, 42.15], [-4.32, 4.31, 42.27], [-5.87, 3.4, 40.16], [-7.49, 5.63, 40.16], [-5.46, 7.24, 38.09], [-4.27, 4.36, 38.09], [-5.87, 3.4, 36.01], [-7.49, 5.63, 36.01], [-5.46, 7.24, 33.94], [-4.27, 4.36, 33.94], [-5.87, 3.4, 31.86], [-7.49, 5.63, 31.86], [-5.6, 7.1, 29.73], [-4.11, 4.44, 29.76], [-5.91, 3.49, 27.87], [-7.49, 5.68, 27.73], [-6.03, 0.26, 25.58], [-5.17, 4.24, 25.07]], "largest_force_eV_per_A": 0.027}, "notes_on_the_results": {"warnings": ["The slab of B₄C carries a field, by which its levels are put 0.13 eV lower at the interface than in its middle. The values are less sure for that.", "Alone, the slab of B₄C has states deep in its gap, as a face that isn't fully reconstructed does. Its bare levels, the dipole and the work may therefore be far from a real surface's, and so may the line-up where the crystals hardly bond.", "The joined cell has next to no gap in r²SCAN, so the offsets depend on how the states there are filled.", "The joined cell has rearranged, moving an atom of Ge in GeTe by 3.5 Å, and another search could end elsewhere.", "The crystals have begun to react or mix, and the values include that. These atoms have lost at least half of their shortest bonds to their own crystal, and are bonded to the other: 1 Ge of GeTe (from Te to C) and 1 Te of GeTe (from Ge to C).", "The comparison with measurements had no search of the whole zone, and took every spin–orbit shift from r²SCAN, so it doesn't test how the edges of GeTe are found here."], "why_null": "Values of bare_ionisation_energy_eV, bare_electron_affinity_eV, work_of_separation_J_per_m2, interface_dipole_eV and other_endings that aren't known to be sound are left out."}, "run_times": ["structure search with the learned potential PET-MAD and D3 (246 atoms): 719 s on 16 vCPUs (Intel Xeon).", "r²SCAN+rVV10 potentials and edges of a bulk crystal in our DFT code, 2 runs (2 to 15 atoms): 5 to 11 s each on 16 vCPUs (AMD EPYC).", "HSE06 band edges of a bulk crystal in our DFT code, 2 runs (2 to 15 atoms): 6 to 11 s each on 16 vCPUs (AMD EPYC).", "r²SCAN+rVV10 relaxation of a slab in our DFT code, 7 runs (66 to 246 atoms): 46 to 1,642 s each on 16 vCPUs (AMD EPYC, Intel Xeon).", "r²SCAN+rVV10 single point of a slab in our DFT code, 5 runs (66 to 246 atoms): 38 to 345 s each on 16 vCPUs (AMD EPYC, Intel Xeon).", "HSE06 band edges of B₄C, at listed points and over the zone, in our DFT code (15 atoms): 14 s on 16 vCPUs (AMD EPYC).", "HSE06 band edges of GeTe, at listed points and over the zone, in our DFT code (2 atoms): 11 s on 16 vCPUs (AMD EPYC).", "HSE06 band edges of GeTe over the zone, without and with spin–orbit coupling, each started from r²SCAN, in our DFT code (2 atoms): 110 s on 16 vCPUs (Intel Xeon)."]}